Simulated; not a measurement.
{"material": "Cmcm InPO₄(010) on Pmc2₁ InGaN₂(110) [wurtzite (10-10)]", "family": "junctions of semiconductors and insulators", "design": {"substrate": "InGaN2", "film": "InPO4", "fit": 1}, "method": "One abrupt interface between two stoichiometric slabs in vacuum, at 0 K, with the film strained to the substrate. Indices are on the axes of each space group's standard setting. Each crystal was relaxed beforehand in r²SCAN+rVV10 in VASP. The learned potential PET-MAD ranked its faces and endings, and with D3 chose the arrangement, and but for magnetic metals and some other magnets set the film's thinning and inner displacements and each slab's far face, which DFT holds as they are. r²SCAN+rVV10 in our DFT code (PAW, 480 eV, dipole correction) relaxed up to 6 Å on each side of the interface, and the same atoms of each slab alone, for up to three pairs of endings. The values are those of the pair with the highest work of separation less the cost of its two cuts, which is the potential's less what the bare slabs gain in DFT. Band edges are those of the unstrained bulk crystals in HSE06, plus any spin–orbit shift from r²SCAN in VASP, lined up by the atoms' potentials in each slab's middle, and followed to the interface along any field there.", "check_against_measurements": {"summary": "The valence offsets were compared with published measurements on 103 pairs, whatever face was measured, and the conduction offsets on 40, many of them derived from measured gaps. They were 0.91 and 0.93 eV off (root mean square). Half of the valence offsets were within 0.38 eV, but 19 missed by over 1 eV, and the worst by 3.9 eV. Sorted afterwards, those with a face that is said to be made neutral by a partly filled plane, or with a warning of a field, did no better than predicting no change, and those with a gap of over 6 eV were about 1.2 eV off. The work and the dipole are unchecked. About a fifth of the library was added after this comparison: most of its magnets, ordered alloys and semimetals, every crystal of over 24 atoms, and those with Pr, Nd or a noble gas.", "properties": {"valence offset": {"bar": "missed, with a mean error in a change of 0.92 eV, against a bar of 0.35 and 1.76 for predicting no change", "least_change_taken_as_resolved": "0.95 eV"}, "conduction offset": {"bar": "missed, with a mean error in a change of 0.70 eV, against a bar of 0.35 and 1.42 for predicting no change", "least_change_taken_as_resolved": "0.95 eV"}}}, "warnings": ["InGaN₂ is a small ordered cell, which stands for a crystal whose mixed atoms are usually disordered. Its gap and band edges may differ from a random one's by a few tenths of an eV.", "Nothing tests how far the two crystals would react in time, or whether this interface could be grown. Other faces, endings or oxygen contents can give very different values."], "substrate": {"formula": "InGaN2", "space_group": "Pmc2_1", "lattice_lengths_A": [3.341, 5.848, 5.45], "face": "(110)", "cells_in_the_ending": 1, "outer_planes_before_relaxing": "InGaN₂, InGaN₂ at 1.0 Å, InGaN₂ at 3.0 Å", "on_the_relaxed_bare_face": "each element's outermost atom lies at a depth of 0.0 Å for N, 0.1 Å for In and 0.4 Å for Ga", "hse06_gap_eV": 1.59, "r2scan_rvv10_gap_without_spin_orbit_coupling_eV": 0.82, "spin_orbit_coupling_included": true, "bare_ionisation_energy_eV": 5.95, "bare_electron_affinity_eV": 4.36}, "film": {"formula": "InPO4", "space_group": "Cmcm", "lattice_lengths_A": [5.329, 7.944, 6.783], "face": "(010)", "cells_in_the_ending": 1, "outer_planes_before_relaxing": "O₂, P at 0.8 Å, In₂O₂ at 1.8 Å, O₂ at 2.2 Å", "on_the_relaxed_bare_face": "each element's outermost atom lies at a depth of 0.0 Å for O, 1.0 Å for P and 2.0 Å for In", "note": "The lattice lengths are the unstrained crystal's, and the bare levels the strained film's.", "hse06_gap_eV": 4.53, "r2scan_rvv10_gap_without_spin_orbit_coupling_eV": 3.34, "spin_orbit_coupling_included": true, "bare_ionisation_energy_eV": 9.96, "bare_electron_affinity_eV": 5.43}, "fit": "1 cell of InPO₄(010) on 1 of InGaN₂(110), with [100] along [001], in 36.7 Å² and 124 atoms; the film is strained by +2.3% and −0.7% in the plane and −1.0% along its normal", "values": {"valence_offset_eV": -0.95, "conduction_offset_eV": 1.98, "work_of_separation_J_per_m2": 2.32, "shortest_distance_across_A": 1.86, "interface_dipole_eV": 3.05, "alignment": "straddling (type I), with the lower conduction edge in InGaN₂ and the higher valence edge in InGaN₂"}, "standard_errors": {}, "definitions": {"valence_offset_eV": "The film's valence edge less the substrate's.", "conduction_offset_eV": "The film's conduction edge less the substrate's.", "work_of_separation_J_per_m2": "The energy to part the interface into two relaxed slabs, with the film still strained.", "shortest_distance_across_A": "The shortest distance between an atom of the substrate and one of the film.", "interface_dipole_eV": "How far joining raises the film's levels against the substrate's, from where a common vacuum level puts them."}, "search": ["the learned potential PET-MAD, with D3's dispersion, relaxed 32 placings, and has a work of separation of 2.20 J/m² for this one", "InGaN₂ ends, before relaxing and in one cell of its face, in InGaN₂, InGaN₂ at 1.0 Å, InGaN₂ at 3.0 Å", "InPO₄ ends, before relaxing and in one cell of its face, in O₂, P at 0.8 Å, In₂O₂ at 1.8 Å, O₂ at 2.2 Å", "InGaN₂'s indices are on its ordered cell's axes, and its (110) is the (10-10) face of its parent wurtzite"], "other_endings": [], "bonding": "shortest distance across 1.86 Å (O–Ga, the film's atom first); contacts within 1.17 times their covalent radii and 0.7 Å of both atoms' shortest: O–Ga 2.7 per nm² at 1.86 Å, O–In 2.7 per nm² at 2.05 Å, In–N 5.4 per nm² at 2.32 Å", "structure": {"cell_A": [[5.45, 0.0, 0.0], [0.0, 6.736, 0.0], [0.0, 0.0, 56.0]], "symbols": "N In Ga N N Ga In N N In Ga N N Ga In N N In Ga N N Ga In N N In Ga N N Ga In N N In Ga N N Ga In N N In Ga N N Ga In N N In Ga N N Ga In N N In Ga N N Ga In N O O P O O In In O O P O O O O P O O In In O O P O O O O P O O In In O O P O O O O P O O In In O O P O O O O P O O In In O O P O O", "substrate_atoms": 64, "positions_from_the_learned_potential_A": [[4.9, 2.8, 7.21], [2.86, 2.74, 7.31], [2.87, 6.05, 7.53], [4.65, 5.94, 7.19], [1.91, 4.49, 8.01], [5.41, 4.43, 8.04], [5.43, 0.95, 8.04], [2.13, 0.94, 8.2], [4.9, 4.47, 10.02], [2.73, 4.39, 10.08], [2.75, 0.98, 10.13], [4.67, 0.87, 10.1], [1.94, 6.16, 10.94], [5.44, 6.08, 11.0], [5.43, 2.64, 11.01], [2.16, 2.58, 11.08], [4.9, 6.12, 12.9], [2.73, 6.06, 12.93], [2.73, 2.63, 12.97], [4.68, 2.55, 13.02], [1.95, 1.09, 13.85], [0.01, 1.0, 13.9], [0.0, 4.31, 13.94], [2.17, 4.25, 13.97], [4.9, 1.04, 15.8], [2.73, 0.98, 15.83], [2.73, 4.29, 15.87], [4.68, 4.2, 15.92], [1.95, 2.75, 16.75], [0.01, 2.66, 16.8], [0.0, 5.96, 16.84], [2.17, 5.91, 16.87], [4.9, 2.7, 18.7], [2.73, 2.64, 18.74], [2.73, 5.95, 18.77], [4.68, 5.86, 18.82], [1.95, 4.4, 19.65], [0.01, 4.32, 19.7], [0.0, 0.88, 19.74], [2.17, 0.83, 19.77], [4.9, 4.36, 21.6], [2.73, 4.3, 21.64], [2.73, 0.87, 21.67], [4.68, 0.78, 21.72], [1.95, 6.06, 22.56], [0.01, 5.97, 22.6], [0.0, 2.54, 22.64], [2.17, 2.49, 22.67], [4.87, 6.01, 24.46], [2.7, 5.96, 24.58], [2.71, 2.53, 24.61], [4.65, 2.45, 24.58], [1.95, 0.99, 25.54], [0.0, 0.89, 25.4], [5.43, 4.2, 25.46], [2.14, 4.14, 25.66], [4.86, 0.92, 27.22], [2.73, 0.92, 27.6], [2.7, 4.18, 27.65], [4.63, 4.09, 27.45], [1.9, 2.66, 28.62], [0.06, 2.53, 28.11], [0.07, 5.84, 28.15], [2.11, 5.82, 28.62], [5.29, 5.56, 48.15], [4.7, 3.06, 48.81], [4.78, 4.14, 47.82], [3.3, 4.27, 47.11], [0.45, 3.81, 46.68], [1.54, 5.73, 46.78], [2.11, 2.5, 46.54], [0.57, 0.91, 46.48], [3.39, 0.83, 46.59], [4.66, 0.86, 45.65], [4.72, 6.3, 44.85], [4.59, 2.12, 44.81], [2.0, 5.48, 44.77], [1.98, 2.89, 44.52], [1.97, 4.26, 43.87], [0.68, 4.31, 42.99], [3.26, 4.31, 42.99], [4.69, 6.0, 42.77], [4.69, 2.63, 42.77], [3.26, 0.94, 42.55], [0.68, 0.94, 42.55], [1.97, 0.94, 41.66], [1.97, 6.37, 40.88], [1.97, 2.24, 40.88], [4.69, 5.61, 40.73], [4.69, 3.01, 40.73], [4.69, 4.31, 39.95], [3.4, 4.31, 39.06], [0.53, 4.31, 39.06], [1.97, 6.0, 38.84], [1.97, 2.63, 38.84], [0.53, 0.94, 38.62], [3.4, 0.94, 38.62], [4.69, 0.94, 37.73], [4.69, 6.37, 36.95], [4.69, 2.24, 36.94], [1.97, 5.61, 36.8], [1.97, 3.01, 36.8], [1.97, 4.31, 36.02], [0.68, 4.31, 35.13], [3.26, 4.31, 35.13], [4.69, 6.0, 34.91], [4.69, 2.63, 34.9], [3.26, 0.94, 34.68], [0.68, 0.94, 34.68], [1.97, 0.96, 33.78], [1.96, 6.37, 33.02], [1.95, 2.29, 33.05], [4.73, 5.61, 32.84], [4.78, 3.04, 32.85], [4.77, 4.32, 32.06], [3.45, 4.29, 31.18], [0.59, 4.34, 31.12], [2.15, 5.99, 30.93], [2.04, 2.68, 30.94], [0.68, 0.96, 31.05], [3.45, 1.03, 31.42], [4.69, 0.97, 30.53], [4.49, 6.35, 29.85], [4.55, 2.24, 29.68]], "relaxed_positions_A": [[4.9, 2.8, 7.21], [2.86, 2.74, 7.31], [2.87, 6.05, 7.53], [4.65, 5.94, 7.19], [1.91, 4.49, 8.01], [5.41, 4.43, 8.04], [5.43, 0.95, 8.04], [2.13, 0.94, 8.2], [4.9, 4.47, 10.02], [2.73, 4.39, 10.08], [2.75, 0.98, 10.13], [4.67, 0.87, 10.1], [1.94, 6.16, 10.94], [5.44, 6.08, 11.0], [5.43, 2.64, 11.01], [2.16, 2.58, 11.08], [4.9, 6.12, 12.9], [2.73, 6.06, 12.93], [2.73, 2.63, 12.97], [4.68, 2.55, 13.02], [1.95, 1.09, 13.85], [0.01, 1.0, 13.9], [0.0, 4.31, 13.94], [2.17, 4.25, 13.97], [4.9, 1.04, 15.8], [2.73, 0.98, 15.83], [2.73, 4.29, 15.87], [4.68, 4.2, 15.92], [1.95, 2.75, 16.75], [0.01, 2.66, 16.8], [0.0, 5.96, 16.84], [2.17, 5.91, 16.87], [4.9, 2.7, 18.7], [2.73, 2.64, 18.74], [2.73, 5.95, 18.77], [4.68, 5.86, 18.82], [1.95, 4.4, 19.65], [0.01, 4.32, 19.7], [0.0, 0.88, 19.74], [2.17, 0.83, 19.77], [4.9, 4.36, 21.6], [2.73, 4.3, 21.64], [2.73, 0.87, 21.67], [4.68, 0.78, 21.72], [1.95, 6.06, 22.56], [0.01, 5.97, 22.6], [0.0, 2.54, 22.64], [2.17, 2.49, 22.67], [4.87, 6.01, 24.46], [2.7, 5.96, 24.58], [2.71, 2.53, 24.61], [4.65, 2.45, 24.59], [1.95, 1.0, 25.54], [0.0, 0.89, 25.4], [5.43, 4.2, 25.47], [2.14, 4.14, 25.67], [4.86, 0.92, 27.22], [2.73, 0.92, 27.61], [2.7, 4.18, 27.66], [4.63, 4.09, 27.46], [1.9, 2.66, 28.62], [0.06, 2.52, 28.11], [0.07, 5.84, 28.16], [2.11, 5.81, 28.62], [5.29, 5.57, 48.15], [4.7, 3.06, 48.81], [4.79, 4.14, 47.81], [3.3, 4.27, 47.1], [0.45, 3.81, 46.68], [1.54, 5.73, 46.78], [2.11, 2.5, 46.53], [0.57, 0.91, 46.48], [3.39, 0.83, 46.58], [4.66, 0.86, 45.64], [4.72, 6.3, 44.85], [4.6, 2.12, 44.81], [2.0, 5.49, 44.77], [1.98, 2.89, 44.52], [1.97, 4.26, 43.87], [0.68, 4.31, 42.99], [3.26, 4.31, 42.99], [4.69, 6.0, 42.77], [4.69, 2.63, 42.77], [3.26, 0.94, 42.55], [0.68, 0.94, 42.55], [1.97, 0.94, 41.66], [1.97, 6.38, 40.88], [1.97, 2.25, 40.88], [4.69, 5.61, 40.73], [4.69, 3.01, 40.73], [4.69, 4.31, 39.95], [3.4, 4.31, 39.06], [0.53, 4.31, 39.06], [1.97, 6.0, 38.84], [1.97, 2.63, 38.84], [0.54, 0.94, 38.61], [3.4, 0.94, 38.61], [4.69, 0.94, 37.72], [4.69, 6.38, 36.95], [4.7, 2.25, 36.94], [1.97, 5.61, 36.8], [1.97, 3.01, 36.8], [1.97, 4.31, 36.02], [0.68, 4.31, 35.12], [3.26, 4.31, 35.12], [4.69, 6.0, 34.91], [4.69, 2.63, 34.9], [3.26, 0.94, 34.68], [0.68, 0.94, 34.68], [1.97, 0.95, 33.78], [1.96, 6.37, 33.02], [1.95, 2.29, 33.05], [4.73, 5.61, 32.84], [4.78, 3.03, 32.85], [4.77, 4.32, 32.06], [3.45, 4.28, 31.18], [0.59, 4.34, 31.12], [2.16, 5.98, 30.94], [2.05, 2.67, 30.94], [0.69, 0.95, 31.03], [3.45, 1.03, 31.42], [4.69, 0.96, 30.52], [4.48, 6.35, 29.84], [4.55, 2.23, 29.68]], "largest_force_eV_per_A": 0.056}, "run_times": ["structure search with the learned potential PET-MAD and D3 (124 atoms): 301 s on 16 vCPUs (AMD EPYC).", "r²SCAN+rVV10 potentials and edges of a bulk crystal in our DFT code, 2 runs (8 to 12 atoms): 4 to 8 s each on 16 vCPUs (AMD EPYC).", "HSE06 band edges of a bulk crystal in our DFT code, 2 runs (8 to 12 atoms): 18 to 22 s each on 16 vCPUs (AMD EPYC).", "r²SCAN+rVV10 relaxation of a slab in our DFT code, 3 runs (60 to 124 atoms): 53 to 280 s each on 16 vCPUs (AMD EPYC, Intel Xeon).", "r²SCAN+rVV10 single point of a slab in our DFT code, 3 runs (60 to 124 atoms): 31 to 386 s each on 16 vCPUs (Intel Xeon)."]}